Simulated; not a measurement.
{"material": "Fm-3m CaSe(100) on I-43m Li₃NbO₄(100)", "family": "junctions of semiconductors and insulators", "design": {"substrate": "Li3NbO4", "film": "CaSe", "fit": 1}, "method": "One abrupt interface between two stoichiometric slabs in vacuum, at 0 K, with the film strained to the substrate. Indices are on the axes of each space group's standard setting. Each crystal was relaxed beforehand in r²SCAN+rVV10 in VASP. The learned potential PET-MAD ranked its faces and endings, and with D3 chose the arrangement, and but for magnetic metals and some other magnets set the film's thinning and inner displacements and each slab's far face, which DFT holds as they are. r²SCAN+rVV10 in our DFT code (PAW, 480 eV, dipole correction) relaxed up to 6 Å on each side of the interface, and the same atoms of each slab alone, for up to three pairs of endings. The values are those of the pair with the highest work of separation less the cost of its two cuts, which is the potential's less what the bare slabs gain in DFT. Band edges are those of the unstrained bulk crystals in HSE06, plus any spin–orbit shift from r²SCAN in VASP, lined up by the atoms' potentials in each slab's middle, and followed to the interface along any field there.", "check_against_measurements": {"summary": "The valence offsets were compared with published measurements on 103 pairs, whatever face was measured, and the conduction offsets on 40, many of them derived from measured gaps. They were 0.91 and 0.93 eV off (root mean square). Half of the valence offsets were within 0.38 eV, but 19 missed by over 1 eV, and the worst by 3.9 eV. Sorted afterwards, those with a face that is said to be made neutral by a partly filled plane, or with a warning of a field, did no better than predicting no change, and those with a gap of over 6 eV were about 1.2 eV off. The work and the dipole are unchecked. About a fifth of the library was added after this comparison: most of its magnets, ordered alloys and semimetals, every crystal of over 24 atoms, and those with Pr, Nd or a noble gas.", "properties": {"valence offset": {"bar": "missed, with a mean error in a change of 0.92 eV, against a bar of 0.35 and 1.76 for predicting no change", "least_change_taken_as_resolved": "0.95 eV"}, "conduction offset": {"bar": "missed, with a mean error in a change of 0.70 eV, against a bar of 0.35 and 1.42 for predicting no change", "least_change_taken_as_resolved": "0.95 eV"}}}, "known_limit": "Our DFT code often warns that a k-mesh, which is shifted off Γ, lacks the crystal's symmetry. For 107 bulk crystals with that warning, the HSE06 gaps were within 0.1 eV of VASP's. Its effect on the slabs is untested.", "warnings": ["Only those faces of Li₃NbO₄ that have small cells were tried, so it may have one of lower energy.", "Nothing tests how far the two crystals would react in time, or whether this interface could be grown. Other faces, endings or oxygen contents can give very different values."], "substrate": {"formula": "Li3NbO4", "space_group": "I-43m", "lattice_lengths_A": [8.359, 8.359, 8.359], "face": "(100)", "cells_in_the_ending": 1, "outer_planes_before_relaxing": "Li₆Nb₂O₈, Li₆Nb₂O₈ at 2.3 Å", "on_the_relaxed_bare_face": "each element's outermost atom lies at a depth of 0.0 Å for O, 0.1 Å for Li and 0.4 Å for Nb", "hse06_gap_eV": 5.48, "r2scan_rvv10_gap_without_spin_orbit_coupling_eV": 4.44, "spin_orbit_coupling_included": true, "bare_ionisation_energy_eV": 7.31, "bare_electron_affinity_eV": 1.83}, "film": {"formula": "CaSe", "space_group": "Fm-3m", "lattice_lengths_A": [5.92, 5.92, 5.92], "face": "(100)", "cells_in_the_ending": 1, "outer_planes_before_relaxing": "CaSe, CaSe at 3.0 Å", "on_the_relaxed_bare_face": "each element's outermost atom lies at a depth of 0.0 Å for Se and 0.1 Å for Ca", "note": "The lattice lengths are the unstrained crystal's, and the bare levels the strained film's.", "hse06_gap_eV": 2.85, "r2scan_rvv10_gap_without_spin_orbit_coupling_eV": 2.46, "spin_orbit_coupling_included": true, "bare_ionisation_energy_eV": 5.01, "bare_electron_affinity_eV": 2.16}, "fit": "4 cells of CaSe(100) on 1 of Li₃NbO₄(100), with [01-1] along [001], in 69.9 Å² and 216 atoms; the film is strained by −0.2% and −0.2% in the plane and +0.3% along its normal", "values": {"valence_offset_eV": 2.97, "conduction_offset_eV": 0.33, "work_of_separation_J_per_m2": 0.52, "shortest_distance_across_A": 2.47, "interface_dipole_eV": 0.66, "alignment": "staggered (type II), with the lower conduction edge in Li₃NbO₄ and the higher valence edge in CaSe"}, "standard_errors": {}, "definitions": {"valence_offset_eV": "The film's valence edge less the substrate's.", "conduction_offset_eV": "The film's conduction edge less the substrate's.", "work_of_separation_J_per_m2": "The energy to part the interface into two relaxed slabs, with the film still strained.", "shortest_distance_across_A": "The shortest distance between an atom of the substrate and one of the film.", "interface_dipole_eV": "How far joining raises the film's levels against the substrate's, from where a common vacuum level puts them."}, "search": ["the learned potential PET-MAD, with D3's dispersion, relaxed 32 placings, and has a work of separation of 0.65 J/m² for this one", "Li₃NbO₄ ends, before relaxing and in one cell of its face, in Li₆Nb₂O₈, Li₆Nb₂O₈ at 2.3 Å", "CaSe ends, before relaxing and in one cell of its face, in CaSe, CaSe at 3.0 Å"], "other_endings": [], "bonding": "shortest distance across 2.47 Å (Ca–O, the film's atom first); contacts within 1.17 times their covalent radii and 0.7 Å of both atoms' shortest: Ca–O 4.3 per nm² at 2.47–2.56 Å", "structure": {"cell_A": [[8.359, 0.0, 0.0], [0.0, 8.359, 0.0], [0.0, 0.0, 53.76]], "symbols": "Li Li O O Li Li Li Li O O O O O O Nb Nb Nb Nb O O O O O O Li Li Li Li O O Li Li Li Li O O Li Li Li Li O O O O O O Nb Nb Nb Nb O O O O O O Li Li Li Li O O Li Li Li Li O O Li Li Li Li O O O O O O Nb Nb Nb Nb O O O O O O Li Li Li Li O O Li Li Li Li O O Li Li Li Li O O O O O O Nb Nb Nb Nb O O O O O O Li Li Li Li O O Li Li Li Li O O Li Li Li Li O O O O O O Nb Nb Nb Nb O O O O O O Li Li Li Li O O Li Li Ca Se Ca Se Ca Se Ca Se Ca Se Ca Se Ca Se Ca Se Ca Se Ca Se Ca Se Ca Se Ca Se Ca Se Ca Se Ca Se Ca Se Ca Se Ca Se Ca Se Ca Se Ca Se Ca Se Ca Se Ca Se Ca Se Ca Se Ca Se", "substrate_atoms": 160, "positions_from_the_learned_potential_A": [[7.3, 1.06, 7.13], [1.06, 7.3, 7.13], [3.27, 3.27, 7.02], [5.09, 5.08, 7.01], [7.44, 5.17, 7.11], [0.92, 3.19, 7.11], [5.17, 7.45, 7.11], [3.19, 0.91, 7.11], [1.2, 5.18, 7.08], [7.16, 3.18, 7.08], [5.18, 1.19, 7.07], [3.18, 7.16, 7.07], [7.32, 7.32, 7.26], [1.04, 1.03, 7.26], [5.29, 3.07, 7.35], [3.07, 5.29, 7.35], [1.19, 1.18, 9.1], [7.18, 7.17, 9.1], [3.14, 5.23, 9.2], [5.23, 3.13, 9.2], [3.05, 1.03, 9.26], [5.31, 7.33, 9.26], [7.32, 5.31, 9.26], [1.03, 3.05, 9.26], [5.06, 1.0, 9.28], [3.3, 7.36, 9.28], [7.36, 3.29, 9.28], [1.0, 5.06, 9.28], [7.41, 0.95, 9.33], [0.95, 7.4, 9.33], [3.16, 3.16, 9.45], [5.2, 5.2, 9.45], [3.16, 5.2, 11.21], [5.2, 3.16, 11.21], [7.41, 7.41, 11.25], [0.95, 0.95, 11.25], [3.29, 1.0, 11.3], [5.07, 7.36, 11.3], [1.0, 3.28, 11.3], [7.36, 5.07, 11.3], [5.32, 1.03, 11.33], [3.04, 7.33, 11.33], [1.03, 5.32, 11.33], [7.33, 3.04, 11.32], [3.15, 3.15, 11.43], [5.21, 5.21, 11.43], [1.18, 7.18, 11.47], [7.18, 1.18, 11.47], [5.36, 5.36, 13.29], [3.0, 3.0, 13.29], [7.33, 1.03, 13.33], [1.03, 7.33, 13.33], [7.22, 5.21, 13.44], [1.14, 3.15, 13.44], [3.15, 1.14, 13.44], [5.21, 7.22, 13.44], [0.89, 5.19, 13.46], [7.47, 3.17, 13.46], [3.17, 7.47, 13.46], [5.19, 0.89, 13.46], [3.23, 5.13, 13.52], [5.13, 3.23, 13.52], [7.35, 7.35, 13.58], [1.01, 1.01, 13.58], [7.35, 1.01, 15.36], [1.01, 7.35, 15.36], [3.23, 3.23, 15.42], [5.13, 5.13, 15.42], [7.47, 5.19, 15.48], [0.89, 3.17, 15.48], [5.19, 7.47, 15.48], [3.17, 0.89, 15.48], [1.14, 5.21, 15.5], [7.22, 3.15, 15.5], [5.21, 1.14, 15.5], [3.15, 7.22, 15.5], [7.33, 7.33, 15.61], [1.03, 1.03, 15.61], [5.36, 3.0, 15.65], [3.0, 5.36, 15.65], [1.18, 1.18, 17.47], [7.18, 7.18, 17.47], [3.15, 5.21, 17.51], [5.21, 3.15, 17.51], [3.04, 1.03, 17.62], [5.32, 7.33, 17.62], [7.33, 5.32, 17.62], [1.03, 3.04, 17.62], [5.07, 1.01, 17.64], [3.29, 7.35, 17.64], [7.35, 3.29, 17.64], [1.01, 5.07, 17.64], [7.41, 0.95, 17.7], [0.95, 7.41, 17.7], [3.17, 3.17, 17.76], [5.19, 5.19, 17.76], [3.17, 5.19, 19.54], [5.19, 3.17, 19.54], [7.41, 7.41, 19.6], [0.95, 0.95, 19.6], [3.29, 1.01, 19.66], [5.07, 7.35, 19.66], [1.01, 3.29, 19.66], [7.35, 5.07, 19.66], [5.32, 1.03, 19.68], [3.04, 7.33, 19.68], [1.03, 5.32, 19.68], [7.33, 3.04, 19.68], [3.15, 3.15, 19.79], [5.21, 5.21, 19.79], [1.18, 7.18, 19.83], [7.18, 1.18, 19.83], [5.35, 5.36, 21.64], [3.0, 3.01, 21.64], [7.34, 1.02, 21.7], [1.04, 7.32, 21.7], [7.22, 5.21, 21.79], [1.14, 3.15, 21.8], [3.15, 1.14, 21.79], [5.2, 7.22, 21.8], [0.93, 5.2, 21.8], [7.5, 3.18, 21.78], [3.16, 7.43, 21.8], [5.18, 0.86, 21.79], [3.23, 5.13, 21.91], [5.12, 3.24, 21.86], [7.36, 7.33, 21.87], [1.03, 1.0, 21.87], [7.36, 1.01, 23.58], [1.02, 7.34, 23.78], [3.23, 3.22, 23.81], [5.14, 5.13, 23.81], [7.51, 5.18, 23.71], [0.91, 3.14, 23.85], [5.23, 7.45, 23.86], [3.18, 0.86, 23.71], [1.15, 5.2, 23.89], [7.25, 3.14, 23.84], [5.22, 1.12, 23.85], [3.16, 7.21, 23.89], [7.32, 7.26, 23.98], [1.1, 1.05, 23.98], [5.38, 2.98, 23.96], [3.01, 5.35, 24.05], [1.12, 1.12, 25.84], [7.25, 7.24, 25.84], [3.15, 5.21, 25.95], [5.23, 3.13, 25.8], [2.95, 1.04, 26.41], [5.38, 7.44, 25.84], [7.33, 5.41, 26.41], [0.91, 2.99, 25.84], [5.07, 1.03, 26.01], [3.29, 7.37, 26.0], [7.32, 3.29, 26.02], [0.99, 5.06, 26.0], [7.53, 0.83, 26.5], [0.92, 7.45, 25.81], [3.19, 3.14, 26.01], [5.22, 5.18, 26.01], [7.37, 5.18, 46.64], [1.1, 3.09, 46.75], [1.1, 3.09, 43.78], [7.37, 5.18, 43.74], [7.37, 5.18, 40.8], [1.1, 3.09, 40.8], [1.1, 3.09, 37.83], [7.37, 5.18, 37.83], [7.37, 5.18, 34.87], [1.1, 3.09, 34.87], [1.1, 3.09, 31.89], [7.37, 5.18, 31.92], [7.36, 5.19, 28.92], [1.1, 3.1, 28.96], [3.19, 5.18, 46.64], [5.28, 3.09, 46.75], [5.28, 3.09, 43.78], [3.19, 5.18, 43.74], [3.19, 5.18, 40.8], [5.28, 3.09, 40.8], [5.28, 3.09, 37.83], [3.19, 5.18, 37.83], [3.19, 5.18, 34.87], [5.28, 3.09, 34.87], [5.28, 3.09, 31.88], [3.19, 5.18, 31.93], [3.18, 5.18, 29.0], [5.26, 3.1, 28.95], [7.37, 1.0, 46.64], [1.1, 7.27, 46.75], [1.1, 7.27, 43.78], [7.37, 1.0, 43.74], [7.37, 1.0, 40.8], [1.1, 7.27, 40.8], [1.1, 7.27, 37.83], [7.37, 1.0, 37.83], [7.37, 1.0, 34.87], [1.1, 7.27, 34.87], [1.09, 7.28, 31.89], [7.36, 1.0, 31.92], [7.36, 1.0, 28.94], [1.1, 7.26, 28.97], [3.19, 1.0, 46.64], [5.28, 7.27, 46.75], [5.28, 7.27, 43.78], [3.19, 1.0, 43.74], [3.19, 1.0, 40.8], [5.28, 7.27, 40.8], [5.28, 7.27, 37.83], [3.19, 1.0, 37.83], [3.19, 1.0, 34.87], [5.28, 7.27, 34.87], [5.28, 7.27, 31.89], [3.19, 1.0, 31.92], [3.18, 1.0, 28.91], [5.27, 7.26, 28.96]], "relaxed_positions_A": [[7.3, 1.06, 7.13], [1.06, 7.3, 7.13], [3.27, 3.27, 7.02], [5.09, 5.08, 7.01], [7.44, 5.17, 7.11], [0.92, 3.19, 7.11], [5.17, 7.45, 7.11], [3.19, 0.91, 7.11], [1.2, 5.18, 7.08], [7.16, 3.18, 7.08], [5.18, 1.19, 7.07], [3.18, 7.16, 7.07], [7.32, 7.32, 7.26], [1.04, 1.03, 7.26], [5.29, 3.07, 7.35], [3.07, 5.29, 7.35], [1.19, 1.18, 9.1], [7.18, 7.17, 9.1], [3.14, 5.23, 9.2], [5.23, 3.13, 9.2], [3.05, 1.03, 9.26], [5.31, 7.33, 9.26], [7.32, 5.31, 9.26], [1.03, 3.05, 9.26], [5.06, 1.0, 9.28], [3.3, 7.36, 9.28], [7.36, 3.29, 9.28], [1.0, 5.06, 9.28], [7.41, 0.95, 9.33], [0.95, 7.4, 9.33], [3.16, 3.16, 9.45], [5.2, 5.2, 9.45], [3.16, 5.2, 11.21], [5.2, 3.16, 11.21], [7.41, 7.41, 11.25], [0.95, 0.95, 11.25], [3.29, 1.0, 11.3], [5.07, 7.36, 11.3], [1.0, 3.28, 11.3], [7.36, 5.07, 11.3], [5.32, 1.03, 11.33], [3.04, 7.33, 11.33], [1.03, 5.32, 11.33], [7.33, 3.04, 11.32], [3.15, 3.15, 11.43], [5.21, 5.21, 11.43], [1.18, 7.18, 11.47], [7.18, 1.18, 11.47], [5.36, 5.36, 13.29], [3.0, 3.0, 13.29], [7.33, 1.03, 13.33], [1.03, 7.33, 13.33], [7.22, 5.21, 13.44], [1.14, 3.15, 13.44], [3.15, 1.14, 13.44], [5.21, 7.22, 13.44], [0.89, 5.19, 13.46], [7.47, 3.17, 13.46], [3.17, 7.47, 13.46], [5.19, 0.89, 13.46], [3.23, 5.13, 13.52], [5.13, 3.23, 13.52], [7.35, 7.35, 13.58], [1.01, 1.01, 13.58], [7.35, 1.01, 15.36], [1.01, 7.35, 15.36], [3.23, 3.23, 15.42], [5.13, 5.13, 15.42], [7.47, 5.19, 15.48], [0.89, 3.17, 15.48], [5.19, 7.47, 15.48], [3.17, 0.89, 15.48], [1.14, 5.21, 15.5], [7.22, 3.15, 15.5], [5.21, 1.14, 15.5], [3.15, 7.22, 15.5], [7.33, 7.33, 15.61], [1.03, 1.03, 15.61], [5.36, 3.0, 15.65], [3.0, 5.36, 15.65], [1.18, 1.18, 17.47], [7.18, 7.18, 17.47], [3.15, 5.21, 17.51], [5.21, 3.15, 17.51], [3.04, 1.03, 17.62], [5.32, 7.33, 17.62], [7.33, 5.32, 17.62], [1.03, 3.04, 17.62], [5.07, 1.01, 17.64], [3.29, 7.35, 17.64], [7.35, 3.29, 17.64], [1.01, 5.07, 17.64], [7.41, 0.95, 17.7], [0.95, 7.41, 17.7], [3.17, 3.17, 17.76], [5.19, 5.19, 17.76], [3.17, 5.19, 19.54], [5.19, 3.17, 19.54], [7.41, 7.41, 19.6], [0.95, 0.95, 19.6], [3.29, 1.01, 19.66], [5.07, 7.35, 19.66], [1.01, 3.29, 19.66], [7.35, 5.07, 19.66], [5.32, 1.03, 19.68], [3.04, 7.33, 19.68], [1.03, 5.32, 19.68], [7.33, 3.04, 19.68], [3.15, 3.15, 19.79], [5.21, 5.21, 19.79], [1.18, 7.18, 19.83], [7.18, 1.18, 19.83], [5.35, 5.36, 21.65], [3.0, 3.01, 21.65], [7.35, 1.01, 21.69], [1.04, 7.32, 21.69], [7.22, 5.22, 21.79], [1.14, 3.15, 21.79], [3.14, 1.14, 21.79], [5.21, 7.22, 21.79], [0.93, 5.2, 21.83], [7.5, 3.19, 21.8], [3.16, 7.43, 21.83], [5.17, 0.86, 21.8], [3.22, 5.14, 21.9], [5.12, 3.23, 21.85], [7.36, 7.32, 21.92], [1.04, 1.0, 21.92], [7.36, 1.0, 23.6], [1.02, 7.34, 23.82], [3.24, 3.22, 23.79], [5.14, 5.12, 23.79], [7.51, 5.18, 23.74], [0.9, 3.13, 23.88], [5.23, 7.46, 23.89], [3.18, 0.85, 23.74], [1.16, 5.19, 23.89], [7.24, 3.14, 23.83], [5.22, 1.12, 23.83], [3.17, 7.2, 23.89], [7.32, 7.27, 23.99], [1.09, 1.04, 23.99], [5.38, 2.98, 23.98], [3.01, 5.35, 24.07], [1.12, 1.12, 25.87], [7.25, 7.24, 25.87], [3.15, 5.21, 25.96], [5.23, 3.13, 25.81], [2.94, 1.04, 26.43], [5.38, 7.44, 25.86], [7.33, 5.42, 26.43], [0.91, 2.98, 25.86], [5.07, 1.04, 26.11], [3.29, 7.36, 26.07], [7.32, 3.29, 26.11], [1.0, 5.06, 26.07], [7.53, 0.83, 26.53], [0.92, 7.44, 25.82], [3.19, 3.14, 26.14], [5.22, 5.18, 26.14], [7.36, 5.19, 46.66], [1.09, 3.1, 46.77], [1.09, 3.1, 43.81], [7.35, 5.19, 43.77], [7.35, 5.19, 40.83], [1.09, 3.1, 40.83], [1.09, 3.1, 37.86], [7.35, 5.19, 37.86], [7.35, 5.19, 34.89], [1.09, 3.1, 34.89], [1.08, 3.1, 31.94], [7.35, 5.19, 31.93], [7.35, 5.2, 28.98], [1.09, 3.11, 28.96], [3.18, 5.19, 46.66], [5.27, 3.1, 46.77], [5.26, 3.1, 43.81], [3.17, 5.19, 43.77], [3.18, 5.19, 40.83], [5.26, 3.1, 40.83], [5.26, 3.1, 37.86], [3.18, 5.19, 37.86], [3.18, 5.19, 34.89], [5.26, 3.1, 34.89], [5.26, 3.1, 31.92], [3.17, 5.19, 31.95], [3.16, 5.2, 29.07], [5.25, 3.12, 28.94], [7.36, 1.01, 46.66], [1.09, 7.28, 46.77], [1.09, 7.28, 43.81], [7.35, 1.01, 43.77], [7.35, 1.01, 40.83], [1.09, 7.28, 40.83], [1.09, 7.28, 37.86], [7.35, 1.01, 37.86], [7.35, 1.01, 34.89], [1.09, 7.28, 34.89], [1.08, 7.29, 31.94], [7.35, 1.01, 31.93], [7.34, 1.02, 28.98], [1.09, 7.28, 28.98], [3.18, 1.01, 46.66], [5.27, 7.28, 46.77], [5.26, 7.28, 43.81], [3.17, 1.01, 43.77], [3.18, 1.01, 40.83], [5.26, 7.28, 40.83], [5.26, 7.28, 37.86], [3.18, 1.01, 37.86], [3.18, 1.01, 34.89], [5.26, 7.28, 34.89], [5.27, 7.28, 31.94], [3.17, 1.01, 31.93], [3.16, 1.01, 28.98], [5.25, 7.27, 28.97]], "largest_force_eV_per_A": 0.026}, "run_times": ["structure search with the learned potential PET-MAD and D3 (216 atoms): 418 s on 16 vCPUs (AMD EPYC).", "r²SCAN+rVV10 potentials and edges of a bulk crystal in our DFT code, 2 runs (2 to 32 atoms): 9 s each on 16 vCPUs (AMD EPYC).", "HSE06 band edges of a bulk crystal in our DFT code (32 atoms): 17 s on 60 vCPUs (AMD EPYC).", "HSE06 band edges of a bulk crystal in our DFT code (2 atoms): 5 s on 16 vCPUs (AMD EPYC).", "r²SCAN+rVV10 relaxation of a slab in our DFT code, 3 runs (56 to 216 atoms): 49 to 685 s each on 16 vCPUs (AMD EPYC, Intel Xeon).", "r²SCAN+rVV10 single point of a slab in our DFT code, 3 runs (56 to 216 atoms): 106 to 743 s each on 16 vCPUs (AMD EPYC, Intel Xeon)."]}